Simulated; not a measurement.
{"series": "Single impacts of Ar on a rearranged form of bare β-Si₃N₄(0001), along the normal, aimed at point 1 of an evenly scattered sequence", "what_changes": "the impact's energy", "about": "These values are gathered from the members' own records, and the series may have further members that aren't given here. A pair of members is compared in the methods that have both. The methods disagree on it if two put it in opposite orders, each by more than any stated margin, and it's otherwise too close to tell if one is within that margin. Signs are counted likewise. A percentage is null where the mean size is within the margin. Agreement between methods doesn't show that they're right.", "quantities": [{"quantity": "the share of its energy that the projectile takes away, in %", "methods_and_checks": ["Each value is from one trajectory of a neutral atom into a slab at rest, by Born–Oppenheimer dynamics in VASP in the functional that is named. It hasn't been checked against measurements. The periodic cells are small, which can change what leaves and the damage. Such cells were tested against much larger ones with Ar, on a learned potential. Where either cell lost an atom off its top, both lost as many in about 70%. The counts of broken bonds differed by 28% of their mean. Bonds are judged by distance."], "members": [{"member": "15 eV", "note": "In r²SCAN: The Ar is reflected, and keeps 4.18 eV (27.8% of its energy). Nothing else leaves within 203 fs. No bond is left broken or new.", "r²SCAN": 27.8}, {"member": "25 eV", "note": "In r²SCAN: The Ar is reflected, and keeps 4.25 eV (17.0% of its energy). Nothing else leaves within 208 fs. No bond is left broken or new.", "r²SCAN": 17.0}, {"member": "35 eV", "note": "In r²SCAN: The Ar is reflected, and keeps 3.90 eV (11.1% of its energy). Nothing else leaves within 227 fs. No bond is left broken or new.", "r²SCAN": 11.1}, {"member": "50 eV", "note": "In r²SCAN: The Ar is reflected, and keeps 2.82 eV (5.6% of its energy). Nothing else leaves within 298 fs. No bond is left broken or new.", "r²SCAN": 5.6}, {"member": "75 eV", "note": "In r²SCAN: The Ar is reflected, and keeps 6.79 eV (9.0% of its energy). Nothing else leaves within 369 fs. The impact reaches the slab's back, so the slab wasn't relaxed. Its own record lists a doubt.", "r²SCAN": 9.0}]}, {"quantity": "the projectile's greatest depth beneath the host's highest atom, in Å", "methods_and_checks": ["Each value is from one trajectory of a neutral atom into a slab at rest, by Born–Oppenheimer dynamics in VASP in the functional that is named. It hasn't been checked against measurements."], "members": [{"member": "15 eV", "r²SCAN": 0.53}, {"member": "25 eV", "r²SCAN": 0.75}, {"member": "35 eV", "r²SCAN": 0.91}, {"member": "50 eV", "r²SCAN": 1.11}, {"member": "75 eV", "note": "Its own record lists a doubt.", "r²SCAN": 1.72}]}, {"quantity": "the greatest kinetic energy of any of the slab's atoms, in eV", "methods_and_checks": ["Each value is from one trajectory of a neutral atom into a slab at rest, by Born–Oppenheimer dynamics in VASP in the functional that is named. It hasn't been checked against measurements."], "members": [{"member": "15 eV", "r²SCAN": 1.73}, {"member": "25 eV", "r²SCAN": 4.64}, {"member": "35 eV", "r²SCAN": 8.45}, {"member": "50 eV", "r²SCAN": 14.96}, {"member": "75 eV", "note": "Its own record lists a doubt.", "r²SCAN": 26.92}]}, {"quantity": "the potential energy at the step with the greatest force on the projectile, in eV", "methods_and_checks": ["Single points in VASP on structures from one r²SCAN trajectory for each member, counted from the slab at rest and the projectile far away. All the methods share those structures, and what an impact leaves is partly chance, so their agreement doesn't make a jump between members a trend. No such energy has been checked against a measurement."], "members": [{"member": "15 eV", "r²SCAN": 9.31, "r²SCAN+rVV10": 9.12, "PBEsol": 8.76, "RPBE": 10.0}, {"member": "25 eV", "r²SCAN": 14.28, "r²SCAN+rVV10": 14.08, "PBEsol": 13.58, "RPBE": 15.0, "HSE06": 14.27}, {"member": "35 eV", "r²SCAN": 19.07, "r²SCAN+rVV10": 18.87, "PBEsol": 18.25, "RPBE": 19.8}, {"member": "50 eV", "r²SCAN": 24.3, "r²SCAN+rVV10": 24.12, "PBEsol": 23.37, "RPBE": 25.0}, {"member": "75 eV", "note": "Its own record lists a doubt.", "r²SCAN": 34.73, "r²SCAN+rVV10": 34.55, "PBEsol": 33.59, "RPBE": 35.39}], "agreement": {"margin": 0.2, "all methods": {"on_each_member's_sign": {"agree": 5, "disagree": 0}, "on_each_pair's_order": {"agree": 10, "disagree": 0}}, "r²SCAN+rVV10 against r²SCAN": {"on_each_member's_sign": {"agree": 5, "disagree": 0}, "on_each_pair's_order": {"agree": 10, "disagree": 0}, "mean_difference": -0.19, "mean_absolute_difference_as_percent_of_the_mean_size": 0.9, "mean_absolute_difference_in_changes_between_members_as_percent_of_their_mean_size": 0.1}, "PBEsol against r²SCAN": {"on_each_member's_sign": {"agree": 5, "disagree": 0}, "on_each_pair's_order": {"agree": 10, "disagree": 0}, "mean_difference": -0.828, "mean_absolute_difference_as_percent_of_the_mean_size": 4.1, "mean_absolute_difference_in_changes_between_members_as_percent_of_their_mean_size": 2.3}, "RPBE against r²SCAN": {"on_each_member's_sign": {"agree": 5, "disagree": 0}, "on_each_pair's_order": {"agree": 10, "disagree": 0}, "mean_difference": 0.7, "mean_absolute_difference_as_percent_of_the_mean_size": 3.4, "mean_absolute_difference_in_changes_between_members_as_percent_of_their_mean_size": 0.3}}}]}